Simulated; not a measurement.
{"reaction": "Pt(CH3)3Cp + CH3CH2OH → Pt(CH3CH2O)(CH3)2Cp + CH4", "what": "Protolysis in the gas: the CH3CH2O of CH3CH2OH takes the place of CH3 on Pt, and that leaves with its H.", "abbreviations": {"Cp": "cyclopentadienyl, C5H5"}, "about": "One reaction of two uncharged molecules in the gas. The first is a precursor for atomic layer or chemical vapour deposition, a fragment of one or the product of its earlier exchanges, and the other a co-reactant, etchant, by-product or radical that it may meet. Such reactions run where doses overlap, and are only analogues of those on a surface. The reaction was listed by rule, so the same pair may react faster in another way, and its molecules may never have been made. Each is taken as a monomer, though some, such as BH3 and many of Al's, dimerise. Formulas show which atoms are joined, and no multiple bonds.", "method": {"program": "PySCF 2.15.1, in Gaussian basis sets with density fitting. Elements beyond Kr have scalar-relativistic core potentials, and lighter ones no relativity.", "search": "The learned potential OrbMol-v2 searched each molecule's shapes, conformers and spins. It sought the path from random guesses with the bonds half made, and by drawing the free molecules together, and followed each saddle down on both sides. Isomers of one complex are taken to interconvert freely.", "structures": "The lowest few forms of each molecule and the lowest path's saddles were relaxed in ωB97X-D3(BJ), in def2-TZVP with def2-SVP on C and H. So were that path's intermediates, and the reactants' complex and the deepest one where the potential binds them by over 34 kJ/mol, in one whole spin. That functional also gave the harmonic vibrations (by finite differences), the dipoles, the Mayer bond orders and the Hirshfeld charges, whose free atoms are spherical, spin-restricted Hartree–Fock ones.", "energies": "Single points on those structures in def2-TZVPD, with no counterpoise correction. ωB97M-V is the main method, and each molecule has the spin that is lowest in it. Open shells are unrestricted, and so is a singlet saddle, pair's complex or molecule with a partly filled d shell, where ωB97X-D3(BJ) finds that lower. Those states were tested for stability only in that functional, from which the others start. The d⁰ molecules of Cr, Ru and Os were tested too, unless a doubt says otherwise, but are taken as open shells only where all four functionals prefer that by 8 kJ/mol or more, since exact exchange favours it. Other singlet molecules are restricted and untested. r²SCAN has no exact exchange, and usually puts barriers too low. Spin–orbit coupling is left out, but for the levels of free O, OH and halogen atoms, which are from separate first-order PBE0 runs in our DFT code.", "thermal_terms": "Ideal gases at 1 bar, of rigid rotors with unscaled harmonic vibrations, each in one conformer. The entropy of modes under about 100 cm⁻¹ is damped by Grimme's formula. All the methods share these terms.", "rates": "Transition-state theory from the free reactants over each saddle, with Eckart's tunnelling. That is in series with their meeting, as hard spheres 5 Å across, and with the products' parting, by detailed balance with such a meeting (or for a single product, with its falling apart at kT/h). They're forward rates, in the limit of high pressure, with any complex in a steady state. An error of 10 kJ/mol changes one eightfold at 300 °C. The shared entropies' error can be tenfold too, and isn't in the spread."}, "known_errors": ["Against measurements on small molecules, ωB97M-V missed three of our five marks. Its reaction enthalpies are off by 7 kJ/mol on average (8%) in 27 cases with no transition metal, which passed, and by 20 (24%) in 14 with one, which missed. Its 16 rates of abstraction are off threefold on average, which passed. Its 12 other rates are off twentyfold, and their changes between like cases by 106%, which missed. The worst are its only two of transition metals: Ti(NMe2)4 with NH3 is ten million times too slow, for no known reason, and Fe(CO)4 with H2, which changes spin, 20,000 times too fast. Its 20 activation energies are off by 7 kJ/mol (42%), which missed. In that order CCSD(T), which lacks that Ti case, is off by 6%, 16%, elevenfold, eightfold and 21%. Four more cases have no calculated rate. Nearly all the rates are of silanes and germanes, and none is of Mo, W, Ru, Rh or Ir, nor of an exchange between centres, a silylation, an addition to an oxo or a transfer of O.", "In 47 random cases with a rate, most of them small, a separate search from other random starts gave one over ten times higher in 1 (2%), by 300,000 times, and over ten times lower in 2.", "DFT refines only the potential's lowest saddle for a stage, unless that fails. "], "molecules": {"Pt(CH3)3Cp": {"spin": "singlet", "reacting_bonds": ["Pt–C 2.05 Å, order 0.94"], "charges_e": ["Pt +0.49"], "dipole_D": 1.34, "symmetry_number": 1}, "CH3CH2OH": {"spin": "singlet", "reacting_bonds": ["H–O 0.96 Å, order 0.98"], "dipole_D": 1.66, "symmetry_number": 1}, "Pt(CH3CH2O)(CH3)2Cp": {"spin": "singlet", "reacting_bonds": ["Pt–O 1.99 Å, order 0.72"], "charges_e": ["Pt +0.55"], "dipole_D": 3.37, "symmetry_number": 1}, "CH4": {"spin": "singlet", "reacting_bonds": ["H–C 1.10 Å, order 1.00"], "dipole_D": 0.0, "symmetry_number": 12}}, "reaction_enthalpy_at_298_K_kJ_mol": {"ωB97M-V": 24.0, "PW6B95-D3(BJ)": 18.8, "PBE0-D3(BJ)": 25.4, "r²SCAN-D4": 9.4, "range": "16.0 kJ/mol, 82% of their mean size", "signs": "agree"}, "of_which_zero_point_kJ_mol": -4.2, "reaction_entropy_at_298_K_J_mol_K": -42.0, "ωB97M-V_reaction_free_energy_at_1_bar_kJ_mol": {"100 °C": 39.9, "200 °C": 44.4, "300 °C": 49.0, "400 °C": 53.6}, "paths": [{"whole_spin": "singlet", "tries": 200, "path": "The lowest found. A lower one may exist.", "stages": [{"saddle_between": "the reactants' complex and the products' complex, by descents on the potential, whose saddle is like this one", "imaginary_mode_cm-1": "1315i", "enthalpy_over_the_free_reactants_at_298_K_kJ_mol": {"ωB97M-V": 180.7, "PW6B95-D3(BJ)": 183.3, "PBE0-D3(BJ)": 166.4, "r²SCAN-D4": 146.0, "range": "37.3 kJ/mol, 22% of their mean size", "signs": "agree"}, "of_which_zero_point_kJ_mol": -10.5, "entropy_at_298_K_J_mol_K": -176.2, "parting": ["Pt–C 2.34 Å, order 0.43", "H–O 1.33 Å, order 0.34"], "forming": ["Pt–O 2.16 Å, order 0.36", "H–C 1.34 Å, order 0.52"], "charge_on_the_first_reactants_atoms_e": 0.19, "structure_Å": "Pt 0.00 0.00 0.00; C 1.66 0.07 1.64; H 2.54 0.47 1.11; H 2.04 -0.61 2.43; H 1.16 0.88 2.19; C -0.01 2.00 -0.32; H 0.93 2.44 0.05; H -0.13 2.28 -1.38; H -0.84 2.45 0.25; C 1.34 -0.22 -1.48; H 1.63 -1.28 -1.46; H 2.20 0.43 -1.27; H 0.88 0.05 -2.44; C -2.71 -2.12 -0.93; H -3.00 -3.18 -0.96; C -3.28 -1.12 -0.04; H -4.08 -1.30 0.69; C -2.68 0.08 -0.27; H -2.93 1.04 0.20; C -1.60 -0.11 -1.28; H -1.53 0.63 -2.09; C -1.75 -1.54 -1.69; H -1.11 -2.03 -2.43; C 0.12 -3.92 2.10; H -0.51 -4.35 2.90; H 1.15 -3.83 2.48; H 0.13 -4.62 1.25; C -0.42 -2.57 1.65; H -1.46 -2.67 1.30; H -0.45 -1.87 2.52; O 0.39 -2.03 0.62; H 1.11 -1.05 1.15"}]}], "rates": {"°C": [100, 200, 300, 400], "log10_rate_constant_cm3_per_molecule_and_s": {"ωB97M-V": [-40.4, -35.2, -31.7, -29.2], "PW6B95-D3(BJ)": [-40.8, -35.5, -32.0, -29.4], "PBE0-D3(BJ)": [-38.4, -33.6, -30.4, -28.1], "r²SCAN-D4": [-35.5, -31.4, -28.5, -26.5], "range": [5.3, 4.1, 3.5, 2.9]}, "ωB97M-V_log10_chance_per_collision": [-30.9, -25.8, -22.4, -19.9], "ωB97M-V_limited_at_300_°C_by": "a saddle", "ωB97M-V_tunnelling_factor_at_the_highest_saddle": [4.0, 2.2, 1.7, 1.4]}, "run_times": ["search over shapes, conformers and spins, with the learned potential OrbMol-v2, 3 runs (5 to 23 atoms): 9 to 211 s each on 4 vCPUs (AMD EPYC, Intel Xeon).", "ωB97X-D3(BJ) relaxations and vibrations, and single points in four functionals, in PySCF, 2 runs (23 to 27 atoms): 1,538 to 7,125 s each on 8 vCPUs (AMD EPYC).", "ωB97X-D3(BJ) relaxations and vibrations, and single points in four functionals, in PySCF, 2 runs (5 to 9 atoms): 15 to 112 s each on 4 vCPUs (AMD EPYC, Intel Xeon).", "search over shapes, conformers and spins, with the learned potential OrbMol-v2 (27 atoms): 175 s on 16 vCPUs (AMD EPYC).", "search for a reaction's path, with the learned potential OrbMol-v2, 2 runs (32 atoms): 1,782 to 2,207 s each on 16 vCPUs (AMD EPYC).", "ωB97X-D3(BJ) saddle search and vibrations, and single points in four functionals, in PySCF (32 atoms): 3,669 s on 16 vCPUs (Intel Xeon)."]}